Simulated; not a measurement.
{"film": "amorphous Ga–Zn oxide (Ga:Zn = 1:1)", "defect": "an added N₂ molecule", "series": "N₂ molecules in amorphous Ga–Zn oxide (Ga:Zn = 1:1), from site to site", "method": "Plane-wave PAW DFT in our DFT code, at the one k-point (¼, ¼, ¼) and at the film's own fixed lattice. r²SCAN found the structures, with the middle of a smooth cutoff at 330 eV in the searches and then at 540 eV. HSE06, DD-PBE0 and HISS are single points at those structures, at 510 eV. DD-PBE0 has 1/ε∞ = 0.306 of exact exchange, by the film's calculated ε∞, and HISS is a double range-separated hybrid. An even number of electrons was relaxed without spin, and then tested for a lower magnetic state in r²SCAN, but not in the hybrids. \"HSE06, relaxed\" is no single point, but has each structure converged again in HSE06. At each charge DFT relaxed starting structures about the site. Where a first round of those gave a form of the wanted sort, with an even number of electrons, a learned potential proposed more. The lowest form of that sort was taken, which needn't be the lowest in the cell. Where hops were searched, it then settled, step by step, into any lower minimum that it reaches with its charge kept, either over less than 0.2 eV or, if that minimum is no hop away, by a way no higher than its lowest hop. The film wasn't annealed about it. Only whole, neutral N₂ was searched. The first starts lay within about 3.5 Å of the chosen O, and were followed wherever they relaxed to. No dispersion correction was added, which would lower a molecule's energy in the film. Its turning and rattling are treated as harmonic vibrations, which is crude in a wide void. A formation energy counts from the free molecule at rest. The edges are from a 2×2×2 mesh through Γ. Electrons that spread over more than a quarter of the atoms are the band's, and give no value. Atoms' charges and spins, lengths and harmonic wavenumbers are r²SCAN's, the last with all but the defect's own atoms held. A free energy adds the ideal gases, those atoms' modes and an O₂'s spin states, less the chosen O's three modes for each O of the film that those atoms include or replace, and no other change in the film's vibrations or edges. To see whether the glass itself had relaxed, each of r²SCAN's forms was undone and relaxed, which can miss a gain. A form one hop away wasn't, and may include one. It's the end of a hop that was recorded, and others may end lower. In, Ga and Zn count as bonded to O, F or N within 2.65, 2.35 and 2.5 Å, and to Cl within 0.35 more. Two anions are bonded within 2.1 Å, or 2.3 with Cl. A metal's count of O leaves out an added O₂. Its bond to O is broken or made if it passes that length by 0.15 Å on both sides. Coordinates are in Å from the middle of the defect's anions, or from the O that has most of a lone hole, as are a form's distances to the chosen site and to other forms. The film's change leaves out any atom that is added or taken out, with its bonds.", "film's_making": "The film is modelled by 8 cubic, periodic and stoichiometric cells of 162 atoms, with no surface and no hydrogen of their own. A learned potential cooled each from a melt, at 10 K/ps from 1,900 to 700 K, at no pressure. r²SCAN relaxed the cells to zero pressure, though a cube keeps a shear stress of about 1 GPa, and aged them: it put a vacancy (neutral, and +2) or a proton at each O, or a hydride beside each metal atom, relaxed, undid that and relaxed again, and kept any form that was over 0.04 eV lower with no O–O or metal–metal bond. A wider search can still find lower ones. A sputtered or ALD film isn't made so, and its structure may differ.", "known_errors": "At 30 sites of ten such defects in three compositions, r²SCAN's search was repeated with up to twice the starts and other random shakes. Of their 55 forms, 51 kept their energy within 0.05 eV. The other four differed by 0.3 to 0.5 eV (20 to 35% of r²SCAN's mean gap), two each way, so a search can miss a lower form. In cells four times as large, relaxed again in r²SCAN at the lower cutoff and with no new search, 55 formation energies moved by 0.13 eV, and 39 levels by 0.12 (root mean squares; both about 9% of that gap). Those of charged added O, of two holes and of two trapped electrons moved by up to 0.5. At the same structures, 16 r²SCAN levels differed in VASP by 0.04 eV, and 47 formation energies by 0.08 (root mean squares; 3 and 6% of that gap).", "lab_check": "No energy or level of this defect in an amorphous film was compared with a measurement, so those and their trends with composition are unchecked.", "cell": {"atoms": "Ga36 Zn36 O90", "side_Å": 12.61, "film's_density_g/cm³": 5.17}, "site": "cell 1, site 121, an O that was chosen beside its cell's widest void", "cell's_gap_eV": {"r²SCAN": 1.7, "HSE06": 2.92, "DD-PBE0": 4.19, "HISS": 3.87, "HSE06, relaxed": 2.95}, "charges": [{"charge": "0", "starting_structures": "27", "it_is": "an N₂ molecule", "bonds": ["N–N at 1.096 Å"], "its_anions": [{"atom": "N", "its_metals_(and_how_many_O_each_has)": "none", "Bader_charge_e": -0.06}, {"atom": "N", "its_metals_(and_how_many_O_each_has)": "none", "Bader_charge_e": -0.03}], "from_the_chosen_site_Å": 2.34, "film's_change": {"furthest_move": "O by 0.30 Å"}, "atoms_within_3.5_Å_xyz": "N 0.05 -0.37 -0.40; N -0.05 0.37 0.40; O -0.06 2.35 -1.18; O 2.38 -0.82 1.02; O -2.68 -0.21 0.85; Zn -1.26 -1.71 1.92; O -0.43 -2.82 0.62; Zn -2.57 -1.00 -0.95; O 2.31 0.38 -1.75; Zn -2.21 1.69 1.01; O -1.85 0.25 -2.32; Zn 1.42 -2.43 1.00; O 0.00 -0.77 2.89; Ga 1.42 1.94 -2.19; Zn -0.25 -0.49 -3.21; Zn 1.86 -0.13 2.74; Ga 3.37 -0.06 -0.25; Ga -1.62 2.05 -2.15; O -0.91 3.05 1.42", "its_own_atoms'_wavenumbers_cm⁻¹": [2363, 278, 248, 203, 133, 118], "formation_energy_eV": {"r²SCAN": 1.03, "HSE06": 1.44, "DD-PBE0": 1.38, "HISS": 1.28, "HSE06, relaxed": 1.44}, "to_add_for_a_free_energy_eV": {"against": "1 bar of N₂", "100 °C": 0.6}}], "note_on_the_runs": "A run of rough relaxations has up to four, with the time of all and the steps of the longest.", "run_times": ["rough r²SCAN relaxations of a search, in our DFT code, 9 runs (162 to 164 atoms): 52 to 854 s each on 4 vCPUs (AMD EPYC, Intel Xeon).", "relaxations with a learned potential, and not DFT (164 atoms): 6 s on one shared H100.", "r²SCAN relaxation and single point, in our DFT code, 2 runs (162 to 164 atoms): 156 to 249 s each on 8 vCPUs (AMD EPYC, Intel Xeon).", "single points in HSE06, DD-PBE0, HISS, with the search for lower states, in our DFT code, 2 runs (162 to 164 atoms): 41 to 51 s each on one H100.", "HSE06 relaxation and single point, in our DFT code, 2 runs (162 to 164 atoms): 25 to 27 s each on one H100.", "r²SCAN force constants by finite differences, in our DFT code, 2 runs (162 to 164 atoms): 178 to 429 s each on 8 vCPUs (AMD EPYC, Intel Xeon).", "the molecule N₂ in each method, with its modes, in our DFT code (2 atoms): 127 s on 8 vCPUs (AMD EPYC).", "single points in r²SCAN, HSE06, DD-PBE0, HISS, with the search for lower states, in our DFT code (162 atoms): 133 s on one H100.", "single points in HSE06, with the search for lower states, in our DFT code (162 atoms): 36 s on one H100."]}